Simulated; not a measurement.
{"property": "segregation of a dopant, solute or vacancy to a planar fault", "host": "Si", "host_structure": "diamond-cubic", "fault": "intrinsic stacking fault on (1 1 1)", "guest": "interstitial Pt, neutral", "series": ["Interstitials at the intrinsic stacking fault on (1 1 1) in diamond-cubic Si"], "definition": "A segregation energy is that of the cell with the guest at a site, less that with it at the reference, 11.0 Å from the fault's middle. A negative one means that the fault binds the guest. The record is for this charge alone, which needn't be the stable one.", "method": "r²SCAN in VASP 6.6.1, with plane waves and PAW, in a fixed periodic cell of 192 sites, in which the faults lie 25 Å apart and the guest 13.3 Å from its images. The learned potential PET-MAD, which knows no charge, relaxed 17 starts, in the empty spheres and bonds near the fault and far from it. r²SCAN relaxed every atom from 11 starts, among them the potential's lowest forms, shaken and without symmetry. It took the PAW files Si and Pt, and our own optimiser moved the atoms. Any Bader charges are critic2's, on VASP's grid, and any moments are within the PAW spheres. The plane waves had a cutoff of 350 eV, with Gaussian smearing of 0.01 eV, and energies are taken to zero width. The k-mesh was 2×2×1, shifted off Γ. Each final structure was run with and without spin, unless it had closed shells and a gap of over 0.4 eV, and the lower state kept. HSE06 and PBEsol repeated the main sites as single points on r²SCAN's structures, at 350 and 350 eV. The structures were scaled by 0.999 for PBEsol, which brings the pure host to that functional's own volume. HSE06 began from r²SCAN's spin, at the one k-point (¼, ¼, ¼) and with a coarser grid for the orbitals, and its energies add r²SCAN's change from those to its own mesh and grid. There is no spin–orbit coupling, and no vibration or temperature. Neighbours are listed out to 2.87 Å, or to 1.22 times the nearest one's distance if that is more. The clean fault's and the perfect crystal's values are from smaller cells, with their own meshes and cutoffs.", "known_errors": "No segregation energy has been checked against a measurement. Wider or longer cells moved ten guests' energies by 0.003 eV (3%) on average, and at most by 0.019. A search with about three times the starts, and harder shakes, changed one of 32 cases drawn at random by over 0.01 eV: an interstitial H, by 0.08. None of those guests had a lone pair. Any checks and tests that are quoted were made in another program, our DFT code, on like cells. On 33 cases in semiconductors, the two programs' segregation energies differed on average by 0.005 eV (2%) in r²SCAN and 0.004 (2%) in HSE06, and at most by 0.04 of 1.5 eV.", "segregation_energy_on_the_lowest_site_found_in_the_fault's_own_layers_eV": {"r2SCAN": -0.425, "HSE06": -0.373, "PBEsol": -0.378}, "agreement": "The methods agree on the sign. They span 0.052, or 13% of their mean size.", "sites": [{"height_ang": 0.0, "segregation_energy_eV": {"r2SCAN": -0.425, "HSE06": -0.373, "PBEsol": -0.378}, "r2SCAN": {"neighbours_ang": "6 Si at 2.401", "bader_charge_e": -1.4, "gap_on_a_mesh_that_misses_the_band_edges_eV": 0.8}}, {"height_ang": -1.58, "segregation_energy_eV": {"r2SCAN": -0.199}, "r2SCAN": {"neighbours_ang": "2 Si at 2.343, 2 Si at 2.405, 2 Si at 2.413", "bader_charge_e": -1.6, "gap_on_a_mesh_that_misses_the_band_edges_eV": 0.88}}, {"height_ang": -2.98, "segregation_energy_eV": {"r2SCAN": -0.2}, "r2SCAN": {"neighbours_ang": "3 Si at 2.386, 3 Si at 2.417", "bader_charge_e": -1.4, "gap_on_a_mesh_that_misses_the_band_edges_eV": 0.81}}, {"height_ang": -11.01, "role": "the reference", "stands_at_eV": 0.0, "r2SCAN": {"neighbours_ang": "5 Si at 2.401, 1 Si at 2.404", "bader_charge_e": -1.4, "gap_on_a_mesh_that_misses_the_band_edges_eV": 0.93}}], "relaxation_volume_at_the_reference_from_the_cell's_pressure_r2SCAN_ang3": 14.0, "clean_fault_r2SCAN": {"energy_mJ_per_m2": 55.2, "expansion_along_the_normal_ang": 0.042, "volume_for_each_site_ang3": 20.16}, "perfect_crystal_r2SCAN": {"space_group": "Fd-3m (227)", "unstrained_cell_to_which_the_indices_refer": {"a_ang": 5.44, "b_ang": 5.44, "c_ang": 5.44, "alpha": 90.0, "beta": 90.0, "gamma": 90.0}, "bulk_modulus_at_fixed_shape_and_sites_GPa": 98, "unstrained_gap_on_its_own_denser_mesh_eV": 0.78}, "structures_r2SCAN": {"about": "The atoms are those nearest the guest, in Å from it, with z along the fault's normal.", "cell_ang": [[11.54, -6.663, 0.0], [0.0, 13.325, 0.0], [0.0, 0.0, 25.168]], "at_a_height_of_0.0_ang": ["Pt 0.000 0.000 0.000", "Si 2.044 1.179 -0.437", "Si -0.003 2.361 0.436", "Si 2.044 -1.183 0.436", "Si -2.046 -1.181 0.436", "Si -0.001 -2.362 -0.436", "Si -2.047 1.180 -0.436", "Si -0.002 2.253 2.788", "Si 1.951 -1.128 2.788", "Si 1.950 1.126 -2.789", "Si -1.955 1.125 -2.788", "Si -1.954 -1.129 2.788", "Si -0.002 -2.256 -2.788", "Si 1.916 1.106 3.551", "Si -0.003 2.213 -3.552", "Si 1.916 -1.109 -3.552", "Si -1.920 1.106 3.551", "Si -0.002 -2.216 3.551", "Si -1.921 -1.109 -3.552"], "at_the_reference": ["Pt 0.000 0.000 0.000", "Si -1.009 1.782 1.250", "Si -1.015 -0.585 -2.095", "Si 1.040 -1.766 1.250", "Si -1.003 1.782 -1.262", "Si 1.043 -1.760 -1.261", "Si 1.048 0.604 2.078", "Si -2.826 -1.632 1.158", "Si 2.861 1.651 -1.171", "Si -0.937 -2.799 1.982", "Si -2.892 0.587 1.983", "Si -2.898 -1.673 -1.211", "Si 0.972 2.817 -1.994", "Si 2.926 -0.567 -1.994", "Si 2.931 1.692 1.197"]}, "run_times": ["r²SCAN relaxation of the perfect crystal, in VASP (2 atoms): 40 s on 16 vCPUs (AMD EPYC).", "r²SCAN relaxation of a fault, with single points of it and of the perfect crystal, in VASP (16 atoms): 158 s on 32 vCPUs (AMD EPYC).", "a search of a guest's sites and forms on the learned potential PET-MAD (192 atoms): 151 s on 16 vCPUs (AMD EPYC).", "r²SCAN runs of the wide cell without a guest, in VASP, 2 runs (192 atoms): 1,460 to 1,831 s each on 32 vCPUs (AMD EPYC).", "r²SCAN relaxation and single point of a guest at one site, in VASP, 11 runs (193 atoms): 1,420 to 4,996 s each on 32 vCPUs (AMD EPYC, Intel Xeon).", "HSE06 single points on r²SCAN's structures, in VASP, 2 runs (193 atoms): 869 to 1,284 s each on 32 vCPUs (AMD EPYC, Intel Xeon).", "PBEsol search for the perfect crystal's volume, in VASP (2 atoms): 10 s on 16 vCPUs (Intel Xeon).", "PBEsol single points on r²SCAN's structures, in VASP, 2 runs (193 atoms): 196 to 216 s each on 32 vCPUs (AMD EPYC)."]}